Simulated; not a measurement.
{"title": "The binding of Ti–N pairs in RuAl", "host": {"structure": "CsCl type", "space_group": "Pm-3m (221)", "sites_in_the_supercell": 108, "its_shortest_side_Å": 12.7}, "method": "Plane-wave PAW DFT in VASP 6.6.1, at 0 K and with no zero-point energy, in one periodic supercell of the ideal crystal. The learned potential PET-MAD proposed starts, and r²SCAN relaxed them. PBEsol and RPBE are single points on those structures, scaled to each one's own volume, and might themselves prefer others. All three share r²SCAN's corrections for a denser k-mesh and for elastic images. Relaxations were at a fixed lattice, at 420 eV on a 2×2×2 Γ-centred mesh. The pairs' began shaken, and any symmetry that they nearly ended with was then made exact. The guests' values are from final single points at 500 eV, on a 4×4×4 Γ-centred mesh, with Gaussian smearing of 0.2 eV extrapolated to none. The denser mesh is 5×5×5 Γ-centred, with r²SCAN's density held, so VASP warns of its stress and forces, which aren't used. The potential relaxed 34 placings of the pair, and r²SCAN 3 of those: the nearest few, and the potential's lowest. So a lower form, or a bound one further apart, can have been missed. Sites are compared without the correction for images, in the limit where the host is rich in Ru, and another composition can favour another site. Alone, Ti was first relaxed without spin, and then given a starting moment in the final point. No lone moment over 0.15 μB lasted, and the pairs ran without spin. A run with spin began with a few cycles of PBEsol+U, which aren't meant to converge, so that its moments started full. No value has a U.", "definitions": "A binding energy is the total energy of the two lone guests' cells, less that of the pair's cell and the perfect one, so it's positive where they attract. It's corrected for each cell's elastic energy with its periodic images, by point dipoles in an anisotropic continuum, from r²SCAN's stresses and stiffness in all three methods. Each guest is on the site that r²SCAN found lowest for it alone, of those listed as tried, and may shift in a pair. Only the lowest place of each sort is given, and another, such as a second kind of void, can lie within 0.03 eV. The host lacks only the atoms that the guests replace. No further vacancy, antisite or third guest takes part, and nothing precipitates, though any of those may lie far lower. Spins are collinear, with no spin–orbit coupling. A relaxation volume is that by which the free crystal would swell, and a moment is that in the atom's own sphere. A guest's neighbours are the host's atoms up to 0.35 Å beyond its nearest. A lone guest's offset of under 0.1 Å from its site may only be left from a shaken start.", "lab_check": "Pairs in compounds haven't been checked against measurements.", "known_errors": "The cell's size is probably the largest error. Going from 108 to 256 atoms moved r²SCAN's binding energy of the closest pair by 0.004 eV (2%) for Al–Al in Cu and 0.005 (10%) for Cu–Cu in Al, but by 0.08 (48%) for Ti–O in Al, whose greatest fell by 0.06 (60%). So one of under about 0.1 eV may be the cell's, even where the methods agree. Relaxing at the coarser settings can leave 0.02 eV, which is 20% of a weak binding of 0.1 eV. In five cases, denser meshes moved r²SCAN's by up to 0.024 eV (at most 14% of a case's largest), and the other two methods', with the shared correction, by up to 0.04 (at most 42%). In two, a higher cutoff with harder datasets moved them by up to 0.008 eV (5%). Those tests moved a lone guest's relaxation volume by up to 1.3 Å³ (20%). A harder search with the same potential, from another seed, found no lower pair in 6 of 6 cases. All these tests were in Al or Cu, but for one of the self-consistent mesh in Mo. Halving the smearing moves a binding energy by 0.005 eV on average (5% of a weak one), and by up to 0.025. No second code has repeated these values.", "host's_volume_per_atom_Å³": {"r²SCAN": 13.27, "PBEsol": 13.19, "RPBE": 13.78}, "lone_guests_in_r²SCAN": {"Ti": {"site": "in place of Al", "other_sites_tried_eV_above_it": {"in place of Ru": 2.06}, "neighbours_Å": "8 Ru at 2.61", "off_its_site_Å": 0.0, "Bader_charge": 1.47, "moment_μB": 0.0, "relaxation_volume_Å³": 2.4, "principal_elastic_dipoles_eV": [3.4, 3.4, 3.4]}, "N": {"site": "between the sites", "other_sites_tried_eV_above_it": {"off-centre in a vacancy of Al": 2.06, "off-centre in a vacancy of Ru": 1.46}, "neighbours_Å": "2 Al at 1.82, 4 Ru at 2.11", "Bader_charge": -1.69, "relaxation_volume_Å³": 7.2, "principal_elastic_dipoles_eV": [7.2, 7.2, 15.5]}}, "pairs": [{"distance_Å": 1.88, "binding_energy_eV": {"r²SCAN": 0.36, "PBEsol": 0.447, "RPBE": 0.398}, "of_which_the_corrections_eV": {"for_images": 0.016, "to_the_densest_mesh": 0.01}, "r²SCAN": {"shared_neighbours": 4, "change_in_relaxation_volume_Å³": 0.5, "host's_largest_move_Å": 0.4, "Ti": {"neighbours_Å": "4 Ru at 2.49, 1 Al at 2.76, 4 Ru at 2.77", "off_its_site_Å": 0.32, "Bader_charge": 1.49}, "N": {"neighbours_Å": "1 Al at 1.81, 4 Ru at 2.10", "Bader_charge": -1.49}}}, {"distance_Å": 3.41, "binding_energy_eV": {"r²SCAN": -0.052, "PBEsol": -0.047, "RPBE": -0.048}, "of_which_the_corrections_eV": {"for_images": 0.012, "to_the_densest_mesh": 0.005}, "r²SCAN": {"shared_neighbours": 2, "change_in_relaxation_volume_Å³": 0.0, "host's_largest_move_Å": 0.34, "Ti": {"neighbours_Å": "2 Ru at 2.57, 2 Ru at 2.60, 2 Ru at 2.63, 2 Ru at 2.64", "off_its_site_Å": 0.06, "Bader_charge": 1.46}, "N": {"neighbours_Å": "1 Al at 1.82, 1 Al at 1.83, 2 Ru at 2.10, 2 Ru at 2.11", "Bader_charge": -1.69}}}, {"distance_Å": 4.51, "binding_energy_eV": {"r²SCAN": -0.004, "PBEsol": -0.001, "RPBE": -0.001}, "of_which_the_corrections_eV": {"for_images": 0.012, "to_the_densest_mesh": 0.007}, "r²SCAN": {"shared_neighbours": 1, "change_in_relaxation_volume_Å³": 0.1, "host's_largest_move_Å": 0.33, "Ti": {"neighbours_Å": "1 Ru at 2.59, 5 Ru at 2.60, 1 Ru at 2.61, 1 Ru at 2.62", "off_its_site_Å": 0.01, "Bader_charge": 1.46}, "N": {"neighbours_Å": "2 Al at 1.82, 1 Ru at 2.09, 2 Ru at 2.10, 1 Ru at 2.11", "Bader_charge": -1.69}}}], "greatest_binding_energy_of_these_eV": {"r²SCAN": 0.36, "PBEsol": 0.447, "RPBE": 0.398}, "the_methods'_agreement": {"the_closest_form": "attracts in r²SCAN, PBEsol and RPBE", "each_method's_lowest_form": "attracts in r²SCAN, PBEsol and RPBE", "methods_that_prefer_another_form_than_r²SCAN's_by_over_0.02_eV": "none"}, "pairing_constant": {"about": "The number of pairs over the product of the lone guests' numbers, all three counted per host atom, in a dilute solution at equilibrium. It's summed over the listed forms that bind, each by its number of orientations, and has no vibrational or magnetic entropy, so it's good only to an order of magnitude at best. It's less sure where a lone guest rattles on its site, as F does in Cu, whose 24 orientations could as well count as one. The guests may not move fast enough to reach it.", "log10_at_100_°C": {"r²SCAN": 5.5, "PBEsol": 6.6, "RPBE": 6.0}, "log10_at_400_°C": {"r²SCAN": 3.3, "PBEsol": 3.9, "RPBE": 3.6}}, "atoms_near_r²SCAN's_lowest_pair_Å": "Ti 0.00 0.00 0.00; N 0.00 0.00 -1.88; Al 0.00 0.00 -3.70; Ru -1.48 -1.48 -1.82; Ru 1.48 -1.48 -1.82; Ru 1.48 1.48 -1.82; Ru -1.48 1.48 -1.82; Ru -1.52 -1.52 1.25; Ru -1.52 1.52 1.25; Ru 1.52 -1.52 1.25; Ru 1.52 1.52 1.25; Al 0.00 0.00 2.76; Al 0.00 -2.98 -0.28; Al 2.98 0.00 -0.28; Al -2.98 0.00 -0.28; Al 0.00 2.98 -0.28; Al 0.00 -2.99 -3.34; Al 2.99 0.00 -3.34; Al -2.99 0.00 -3.34; Al 0.00 2.99 -3.34", "run_times": ["a reference's energy against its size, by r²SCAN in VASP, 3 runs (2 to 4 atoms): 88 to 187 s each on 32 vCPUs (AMD EPYC).", "a reference's energy against its size, by PBEsol in VASP (2 atoms): 73 s on 32 vCPUs (AMD EPYC).", "a reference's energy against its size, by RPBE in VASP (2 atoms): 58 s on 32 vCPUs (Intel Xeon).", "a relaxation by r²SCAN at the quick settings, in VASP, 15 runs (108 to 109 atoms): 2,257 to 19,289 s each on 32 vCPUs (AMD EPYC, Intel Xeon).", "the strained host, for its stiffness, by r²SCAN in VASP, 6 runs (2 atoms): 704 to 907 s each on 32 vCPUs (AMD EPYC, Intel Xeon).", "tests of the perfect cell for a distortion and a moment, by r²SCAN in VASP (108 atoms): 12,940 s on 32 vCPUs (AMD EPYC).", "a single point by r²SCAN at the final settings, and on a denser mesh with its density held, in VASP, 9 runs (108 to 109 atoms): 2,471 to 20,217 s each on 32 vCPUs (AMD EPYC, Intel Xeon).", "a search with the learned potential PET-MAD, 9 runs: 24 to 96 s each on 8 vCPUs (AMD EPYC, Intel Xeon).", "a single point by PBEsol at the final settings, in VASP, 6 runs (108 to 109 atoms): 596 to 2,747 s each on 32 vCPUs (AMD EPYC, Intel Xeon).", "a single point by RPBE at the final settings, in VASP, 6 runs (108 to 109 atoms): 871 to 3,789 s each on 32 vCPUs (AMD EPYC, Intel Xeon)."]}